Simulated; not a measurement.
{"material": "R3m GeTe(11-20) on Cmcm Ta₃N₅(001)", "family": "junctions of semiconductors and insulators", "design": {"substrate": "Ta3N5", "film": "GeTe", "fit": 1}, "method": "One abrupt interface between two stoichiometric slabs in vacuum, at 0 K, with the film strained to the substrate. Indices are on the axes of each space group's standard setting. Each crystal was relaxed beforehand in r²SCAN+rVV10 in VASP. The learned potential PET-MAD ranked its faces and endings, and with D3 chose the arrangement, and but for magnetic metals and some other magnets set the film's thinning and inner displacements and each slab's far face, which DFT holds as they are. r²SCAN+rVV10 in our DFT code (PAW, 480 eV, dipole correction) relaxed up to 6 Å on each side of the interface, and the same atoms of each slab alone, for up to three pairs of endings. The values are those of the pair with the highest work of separation less the cost of its two cuts, which is the potential's less what the bare slabs gain in DFT. Band edges are those of the unstrained bulk crystals in HSE06, plus any spin–orbit shift, lined up by the atoms' potentials in each slab's middle, and followed to the interface along any field there. The spin–orbit shifts of GeTe are HSE06's own, on that build. They're how far the whole zone's edges move, against the mean potential, when the coupling is turned on. The spin–orbit shifts of Ta₃N₅ are from r²SCAN in VASP.", "check_against_measurements": {"summary": "The valence offsets were compared with published measurements on 103 pairs, whatever face was measured, and the conduction offsets on 40, many of them derived from measured gaps. They were 0.91 and 0.93 eV off (root mean square). Half of the valence offsets were within 0.38 eV, but 19 missed by over 1 eV, and the worst by 3.9 eV. Sorted afterwards, those with a face that is said to be made neutral by a partly filled plane, or with a warning of a field, did no better than predicting no change, and those with a gap of over 6 eV were about 1.2 eV off. The work and the dipole are unchecked. About a fifth of the library was added after this comparison: most of its magnets, ordered alloys and semimetals, every crystal of over 24 atoms, and those with Pr, Nd or a noble gas.", "properties": {"valence offset": {"bar": "missed, with a mean error in a change of 0.92 eV, against a bar of 0.35 and 1.76 for predicting no change", "least_change_taken_as_resolved": "0.95 eV"}, "conduction offset": {"bar": "missed, with a mean error in a change of 0.70 eV, against a bar of 0.35 and 1.42 for predicting no change", "least_change_taken_as_resolved": "0.95 eV"}}}, "known_limit": "Our DFT code often warns that a k-mesh, which is shifted off Γ, lacks the crystal's symmetry. For 107 bulk crystals with that warning, the HSE06 gaps were within 0.1 eV of VASP's. Its effect on the slabs is untested.", "warnings": ["Nothing tests how far the two crystals would react in time, or whether this interface could be grown. Other faces, endings or oxygen contents can give very different values."], "caution": "Some of these results are doubtful; see the notes after them.", "substrate": {"formula": "Ta3N5", "space_group": "Cmcm", "lattice_lengths_A": [3.874, 10.24, 10.272], "face": "(001)", "cells_in_the_ending": 1, "outer_planes_before_relaxing": "TaN, N at 0.6 Å, TaN at 2.0 Å", "on_the_relaxed_bare_face": "each element's outermost atom lies at a depth of 0.0 Å for N and 0.2 Å for Ta", "hse06_gap_eV": 2.23, "r2scan_rvv10_gap_without_spin_orbit_coupling_eV": 1.58, "spin_orbit_coupling_included": true, "bare_ionisation_energy_eV": 5.38, "bare_electron_affinity_eV": 3.15}, "film": {"formula": "GeTe", "space_group": "R3m", "lattice_lengths_A": [4.177, 4.177, 10.751], "face": "(11-20)", "cells_in_the_ending": 1, "outer_planes_before_relaxing": "GeTe, GeTe at 2.1 Å", "on_the_relaxed_bare_face": "each element's outermost atom lies at a depth of 0.0 Å for Te and 0.2 Å for Ge", "note": "The lattice lengths are the unstrained crystal's, and the bare levels the strained film's.", "hse06_gap_eV": 0.6, "r2scan_rvv10_gap_without_spin_orbit_coupling_eV": 0.55, "spin_orbit_coupling_included": true, "bare_ionisation_energy_eV": 4.68, "bare_electron_affinity_eV": 4.07}, "fit": "3 cells of GeTe(11-20) on 4 of Ta₃N₅(001), with [1-102] along [100], in 79.3 Å² and 226 atoms; the film is strained by +3.2% and −1.1% in the plane and +0.2% along its normal", "values": {"valence_offset_eV": 2.25, "conduction_offset_eV": 0.63, "work_of_separation_J_per_m2": 1.02, "shortest_distance_across_A": 1.97, "interface_dipole_eV": 1.55, "alignment": "a broken gap (type III), with the lower conduction edge in Ta₃N₅ and the higher valence edge in GeTe"}, "standard_errors": {"valence_offset_eV": 0.2, "conduction_offset_eV": 0.2, "interface_dipole_eV": 0.2}, "definitions": {"valence_offset_eV": "The film's valence edge less the substrate's.", "conduction_offset_eV": "The film's conduction edge less the substrate's.", "work_of_separation_J_per_m2": "The energy to part the interface into two relaxed slabs, with the film still strained.", "shortest_distance_across_A": "The shortest distance between an atom of the substrate and one of the film.", "interface_dipole_eV": "How far joining raises the film's levels against the substrate's, from where a common vacuum level puts them.", "standard_errors": "Rough allowances for tied endings, a field in a slab, charge in r²SCAN's bands or a semimetal's gap on the k-mesh. They aren't statistical, and leave out the method's own error."}, "search": ["the learned potential PET-MAD, with D3's dispersion, relaxed 32 placings, and has a work of separation of 1.10 J/m² for this one", "Ta₃N₅ ends, before relaxing and in one cell of its face, in TaN, N at 0.6 Å, TaN at 2.0 Å", "GeTe ends, before relaxing and in one cell of its face, in GeTe, GeTe at 2.1 Å"], "other_endings": [], "bonding": "shortest distance across 1.97 Å (Ge–N, the film's atom first); contacts within 1.17 times their covalent radii and 0.7 Å of both atoms' shortest: Ge–N 5.0 per nm² at 1.97–2.05 Å, Te–Ta 3.8 per nm² at 2.83–2.97 Å, Ge–Ta 1.3 per nm² at 2.92 Å", "structure": {"cell_A": [[-7.748, 0.0, 0.0], [0.0, -10.24, 0.0], [0.0, 0.0, 61.44]], "symbols": "Ta N N Ta N N N Ta Ta N N Ta N N N Ta Ta N N Ta N N N Ta Ta N N Ta N N N Ta Ta N N Ta N N N Ta Ta N N Ta N N N Ta Ta N N Ta N N N Ta Ta N N Ta N N N Ta Ta N N Ta N N N Ta Ta N N Ta N N N Ta Ta N N Ta N N N Ta Ta N N Ta N N N Ta Ta N N Ta N N N Ta Ta N N Ta N N N Ta Ta N N Ta N N N Ta Ta N N Ta N N N Ta Ta N N Ta N N N Ta Ta N N Ta N N N Ta Ta N N Ta N N N Ta Ta N N Ta N N N Ta Ge Te Ge Te Ge Te Ge Te Ge Te Ge Te Ge Te Ge Te Ge Te Ge Te Ge Te Ge Te Ge Te Ge Te Ge Te Ge Te Ge Te Ge Te Ge Te Ge Te Ge Te Ge Te Ge Te Ge Te Ge Te Ge Te Ge Te Ge Te Ge Te Ge Te Ge Te Ge Te Ge Te", "substrate_atoms": 160, "positions_from_the_learned_potential_A": [[-1.94, -3.66, 7.09], [-3.88, -3.1, 6.82], [-3.88, -0.3, 7.54], [-3.87, -1.88, 8.64], [-1.94, -2.61, 8.75], [-3.87, -0.46, 10.15], [-3.87, -3.13, 10.56], [-1.93, -3.74, 10.75], [-3.87, -1.37, 11.97], [-1.94, -1.96, 12.11], [-1.94, -4.64, 12.57], [-1.94, -3.1, 13.92], [-3.87, -2.43, 13.92], [-1.94, -4.64, 15.26], [-1.94, -1.96, 15.73], [-3.87, -1.37, 15.87], [-1.94, -3.75, 17.1], [-3.87, -3.16, 17.24], [-3.87, -0.48, 17.71], [-3.87, -2.02, 19.05], [-1.94, -2.69, 19.05], [-3.87, -0.48, 20.4], [-3.87, -3.16, 20.87], [-1.94, -3.75, 21.01], [-3.87, -1.37, 22.24], [-1.94, -1.96, 22.38], [-1.94, -4.64, 22.85], [-1.94, -3.1, 24.19], [-3.87, -2.43, 24.19], [-1.94, -4.64, 25.53], [-1.94, -1.96, 26.0], [-3.87, -1.37, 26.14], [-1.94, -3.77, 27.35], [-3.88, -3.16, 27.54], [-3.91, -0.48, 27.95], [-3.83, -1.99, 29.41], [-1.92, -2.67, 29.37], [-3.87, -0.41, 30.54], [-3.88, -3.2, 31.07], [-1.96, -3.84, 31.15], [-0.0, -8.78, 7.09], [-1.94, -8.22, 6.82], [-1.94, -5.42, 7.54], [-1.94, -7.0, 8.64], [-0.0, -7.73, 8.75], [-1.94, -5.58, 10.15], [-1.94, -8.25, 10.56], [-7.75, -8.86, 10.75], [-1.94, -6.49, 11.97], [0.0, -7.08, 12.11], [-7.75, -9.76, 12.57], [-7.75, -8.22, 13.92], [-1.94, -7.55, 13.92], [-7.75, -9.76, 15.26], [0.0, -7.08, 15.73], [-1.94, -6.49, 15.87], [-0.0, -8.87, 17.1], [-1.94, -8.28, 17.24], [-1.94, -5.6, 17.71], [-1.94, -7.14, 19.05], [0.0, -7.81, 19.05], [-1.94, -5.6, 20.4], [-1.94, -8.28, 20.87], [-0.0, -8.87, 21.01], [-1.94, -6.49, 22.24], [0.0, -7.08, 22.38], [-7.75, -9.76, 22.85], [-7.75, -8.22, 24.19], [-1.94, -7.55, 24.19], [-7.75, -9.76, 25.53], [0.0, -7.08, 26.0], [-1.94, -6.49, 26.14], [-7.75, -8.85, 27.35], [-1.93, -8.28, 27.55], [-1.94, -5.6, 27.95], [-1.94, -7.11, 29.42], [-7.7, -7.78, 29.37], [-1.84, -5.54, 30.55], [-1.93, -8.39, 31.05], [-7.75, -8.85, 31.07], [-5.81, -3.66, 7.09], [-0.0, -3.1, 6.82], [-0.0, -0.3, 7.54], [-0.0, -1.88, 8.64], [-5.81, -2.61, 8.75], [-7.75, -0.46, 10.15], [-0.0, -3.13, 10.56], [-5.81, -3.74, 10.75], [0.0, -1.37, 11.97], [-5.81, -1.96, 12.11], [-5.81, -4.64, 12.57], [-5.81, -3.1, 13.92], [0.0, -2.43, 13.92], [-5.81, -4.64, 15.26], [-5.81, -1.96, 15.73], [0.0, -1.37, 15.87], [-5.81, -3.75, 17.1], [0.0, -3.16, 17.24], [-0.0, -0.48, 17.71], [-0.0, -2.02, 19.05], [-5.81, -2.69, 19.05], [-0.0, -0.48, 20.4], [0.0, -3.16, 20.87], [-5.81, -3.75, 21.01], [0.0, -1.37, 22.24], [-5.81, -1.96, 22.38], [-5.81, -4.64, 22.85], [-5.81, -3.1, 24.19], [0.0, -2.43, 24.19], [-5.81, -4.64, 25.53], [-5.81, -1.96, 26.0], [0.0, -1.37, 26.14], [-5.8, -3.73, 27.34], [-0.0, -3.14, 27.55], [-7.73, -0.46, 28.0], [-0.04, -1.97, 29.34], [-5.85, -2.69, 29.37], [-7.71, -0.46, 30.74], [-0.05, -3.12, 31.27], [-5.78, -3.61, 31.1], [-3.88, -8.78, 7.09], [-5.81, -8.22, 6.82], [-5.81, -5.42, 7.54], [-5.81, -7.0, 8.64], [-3.87, -7.73, 8.75], [-5.81, -5.58, 10.15], [-5.81, -8.25, 10.56], [-3.87, -8.86, 10.75], [-5.81, -6.49, 11.97], [-3.87, -7.08, 12.11], [-3.87, -9.76, 12.57], [-3.87, -8.22, 13.92], [-5.81, -7.55, 13.92], [-3.87, -9.76, 15.26], [-3.87, -7.08, 15.73], [-5.81, -6.49, 15.87], [-3.87, -8.87, 17.1], [-5.81, -8.28, 17.24], [-5.81, -5.6, 17.71], [-5.81, -7.14, 19.05], [-3.87, -7.81, 19.05], [-5.81, -5.6, 20.4], [-5.81, -8.28, 20.87], [-3.87, -8.87, 21.01], [-5.81, -6.49, 22.24], [-3.87, -7.08, 22.38], [-3.87, -9.76, 22.85], [-3.87, -8.22, 24.19], [-5.81, -7.55, 24.19], [-3.87, -9.76, 25.53], [-3.87, -7.08, 26.0], [-5.81, -6.49, 26.14], [-3.87, -8.88, 27.36], [-5.81, -8.23, 27.56], [-5.8, -5.57, 28.01], [-5.77, -7.04, 29.38], [-3.89, -7.77, 29.39], [-5.83, -5.52, 30.81], [-5.78, -8.19, 31.3], [-3.84, -8.94, 31.1], [-5.77, -6.42, 54.4], [-2.85, -4.54, 54.62], [-1.82, -6.3, 52.74], [-4.17, -7.97, 52.58], [-5.91, -6.28, 50.27], [-2.9, -4.53, 50.33], [-1.99, -6.2, 48.27], [-4.22, -7.94, 48.27], [-5.86, -6.2, 46.18], [-2.93, -4.53, 46.18], [-1.99, -6.2, 44.09], [-4.22, -7.94, 44.09], [-5.86, -6.2, 42.0], [-2.93, -4.53, 41.99], [-1.99, -6.2, 39.91], [-4.22, -7.94, 39.9], [-5.95, -6.18, 37.7], [-2.91, -4.55, 37.8], [-2.02, -6.18, 35.69], [-4.22, -8.0, 35.7], [-5.71, -6.54, 32.48], [-3.1, -4.72, 33.68], [-0.6, -3.01, 54.4], [-5.43, -1.12, 54.62], [-4.4, -2.88, 52.74], [-6.75, -4.56, 52.58], [-0.75, -2.87, 50.27], [-5.49, -1.12, 50.33], [-4.57, -2.78, 48.27], [-6.81, -4.53, 48.27], [-0.7, -2.78, 46.18], [-5.52, -1.11, 46.18], [-4.57, -2.78, 44.09], [-6.81, -4.53, 44.09], [-0.7, -2.78, 42.0], [-5.52, -1.11, 41.99], [-4.57, -2.78, 39.91], [-6.81, -4.53, 39.9], [-0.63, -2.95, 37.63], [-5.5, -1.16, 37.86], [-4.69, -3.03, 35.46], [-6.96, -4.64, 35.65], [-0.47, -1.49, 32.38], [-5.66, -1.54, 33.33], [-3.19, -9.83, 54.4], [-0.27, -7.95, 54.62], [-6.98, -9.71, 52.74], [-1.58, -1.14, 52.58], [-3.33, -9.69, 50.27], [-0.32, -7.95, 50.33], [-7.15, -9.61, 48.27], [-1.64, -1.11, 48.27], [-3.28, -9.61, 46.18], [-0.35, -7.94, 46.18], [-7.15, -9.61, 44.09], [-1.64, -1.11, 44.09], [-3.28, -9.61, 42.0], [-0.35, -7.94, 41.99], [-7.15, -9.61, 39.91], [-1.64, -1.11, 39.9], [-3.25, -9.76, 37.72], [-0.34, -8.02, 37.8], [-7.19, -9.81, 35.78], [-1.82, -1.08, 35.64], [-2.91, -9.39, 33.82], [-0.49, -8.12, 33.79]], "relaxed_positions_A": [[-1.94, -3.66, 7.09], [-3.88, -3.1, 6.82], [-3.88, -0.3, 7.54], [-3.87, -1.88, 8.64], [-1.94, -2.61, 8.75], [-3.87, -0.46, 10.15], [-3.87, -3.13, 10.56], [-1.93, -3.74, 10.75], [-3.87, -1.37, 11.97], [-1.94, -1.96, 12.11], [-1.94, -4.64, 12.57], [-1.94, -3.1, 13.92], [-3.87, -2.43, 13.92], [-1.94, -4.64, 15.26], [-1.94, -1.96, 15.73], [-3.87, -1.37, 15.87], [-1.94, -3.75, 17.1], [-3.87, -3.16, 17.24], [-3.87, -0.48, 17.71], [-3.87, -2.02, 19.05], [-1.94, -2.69, 19.05], [-3.87, -0.48, 20.4], [-3.87, -3.16, 20.87], [-1.94, -3.75, 21.01], [-3.87, -1.37, 22.24], [-1.94, -1.96, 22.38], [-1.94, -4.64, 22.85], [-1.94, -3.1, 24.19], [-3.87, -2.43, 24.19], [-1.94, -4.64, 25.53], [-1.94, -1.96, 26.0], [-3.87, -1.37, 26.14], [-1.94, -3.76, 27.36], [-3.88, -3.17, 27.53], [-3.91, -0.48, 27.94], [-3.82, -1.99, 29.39], [-1.9, -2.69, 29.33], [-3.84, -0.42, 30.55], [-3.87, -3.22, 31.02], [-1.96, -3.86, 31.14], [-0.0, -8.78, 7.09], [-1.94, -8.22, 6.82], [-1.94, -5.42, 7.54], [-1.94, -7.0, 8.64], [-0.0, -7.73, 8.75], [-1.94, -5.58, 10.15], [-1.94, -8.25, 10.56], [-7.75, -8.86, 10.75], [-1.94, -6.49, 11.97], [0.0, -7.08, 12.11], [-7.75, -9.76, 12.57], [-7.75, -8.22, 13.92], [-1.94, -7.55, 13.92], [-7.75, -9.76, 15.26], [0.0, -7.08, 15.73], [-1.94, -6.49, 15.87], [0.0, -8.87, 17.1], [-1.94, -8.28, 17.24], [-1.94, -5.6, 17.71], [-1.94, -7.14, 19.05], [0.0, -7.81, 19.05], [-1.94, -5.6, 20.4], [-1.94, -8.28, 20.87], [0.0, -8.87, 21.01], [-1.94, -6.49, 22.24], [0.0, -7.08, 22.38], [-7.75, -9.76, 22.85], [-7.75, -8.22, 24.19], [-1.94, -7.55, 24.19], [-7.75, -9.76, 25.53], [0.0, -7.08, 26.0], [-1.94, -6.49, 26.14], [-7.74, -8.84, 27.35], [-1.93, -8.29, 27.54], [-1.95, -5.61, 27.94], [-1.93, -7.12, 29.41], [-7.68, -7.79, 29.35], [-1.82, -5.56, 30.54], [-1.92, -8.37, 31.05], [-7.74, -8.85, 31.06], [-5.81, -3.66, 7.09], [-0.0, -3.1, 6.82], [-0.0, -0.3, 7.54], [-0.0, -1.88, 8.64], [-5.81, -2.61, 8.75], [-7.75, -0.46, 10.15], [-0.0, -3.13, 10.56], [-5.81, -3.74, 10.75], [0.0, -1.37, 11.97], [-5.81, -1.96, 12.11], [-5.81, -4.64, 12.57], [-5.81, -3.1, 13.92], [0.0, -2.43, 13.92], [-5.81, -4.64, 15.26], [-5.81, -1.96, 15.73], [0.0, -1.37, 15.87], [-5.81, -3.75, 17.1], [0.0, -3.16, 17.24], [0.0, -0.48, 17.71], [0.0, -2.02, 19.05], [-5.81, -2.69, 19.05], [0.0, -0.48, 20.4], [0.0, -3.16, 20.87], [-5.81, -3.75, 21.01], [0.0, -1.37, 22.24], [-5.81, -1.96, 22.38], [-5.81, -4.64, 22.85], [-5.81, -3.1, 24.19], [0.0, -2.43, 24.19], [-5.81, -4.64, 25.53], [-5.81, -1.96, 26.0], [0.0, -1.37, 26.14], [-5.8, -3.73, 27.34], [0.0, -3.14, 27.52], [-7.74, -0.46, 27.99], [-0.03, -1.94, 29.34], [-5.85, -2.67, 29.36], [-7.75, -0.47, 30.75], [-0.05, -3.13, 31.25], [-5.78, -3.61, 31.09], [-3.88, -8.78, 7.09], [-5.81, -8.22, 6.82], [-5.81, -5.42, 7.54], [-5.81, -7.0, 8.64], [-3.87, -7.73, 8.75], [-5.81, -5.58, 10.15], [-5.81, -8.25, 10.56], [-3.87, -8.86, 10.75], [-5.81, -6.49, 11.97], [-3.87, -7.08, 12.11], [-3.87, -9.76, 12.57], [-3.87, -8.22, 13.92], [-5.81, -7.55, 13.92], [-3.87, -9.76, 15.26], [-3.87, -7.08, 15.73], [-5.81, -6.49, 15.87], [-3.87, -8.87, 17.1], [-5.81, -8.28, 17.24], [-5.81, -5.6, 17.71], [-5.81, -7.14, 19.05], [-3.87, -7.81, 19.05], [-5.81, -5.6, 20.4], [-5.81, -8.28, 20.87], [-3.87, -8.87, 21.01], [-5.81, -6.49, 22.24], [-3.87, -7.08, 22.38], [-3.87, -9.76, 22.85], [-3.87, -8.22, 24.19], [-5.81, -7.55, 24.19], [-3.87, -9.76, 25.53], [-3.87, -7.08, 26.0], [-5.81, -6.49, 26.14], [-3.88, -8.87, 27.36], [-5.8, -8.24, 27.55], [-5.8, -5.57, 28.01], [-5.77, -7.01, 29.4], [-3.89, -7.77, 29.37], [-5.84, -5.53, 30.84], [-5.76, -8.2, 31.34], [-3.83, -8.95, 31.11], [-5.9, -6.53, 54.32], [-2.98, -4.65, 54.54], [-1.95, -6.41, 52.66], [-4.3, -8.08, 52.5], [-6.04, -6.39, 50.18], [-3.03, -4.64, 50.25], [-2.12, -6.31, 48.19], [-4.36, -8.05, 48.19], [-5.99, -6.31, 46.1], [-3.06, -4.64, 46.1], [-2.12, -6.31, 44.01], [-4.36, -8.05, 44.0], [-5.99, -6.31, 41.91], [-3.06, -4.64, 41.91], [-2.12, -6.31, 39.82], [-4.36, -8.05, 39.82], [-6.04, -6.25, 37.67], [-3.02, -4.61, 37.75], [-2.04, -6.21, 35.67], [-4.23, -8.04, 35.65], [-5.73, -6.54, 32.53], [-3.15, -4.83, 33.6], [-0.73, -3.12, 54.32], [-5.57, -1.24, 54.54], [-4.53, -3.0, 52.66], [-6.88, -4.67, 52.5], [-0.88, -2.98, 50.18], [-5.62, -1.23, 50.25], [-4.7, -2.9, 48.19], [-6.94, -4.64, 48.19], [-0.83, -2.9, 46.1], [-5.65, -1.23, 46.1], [-4.7, -2.9, 44.01], [-6.94, -4.64, 44.0], [-0.83, -2.9, 41.91], [-5.65, -1.23, 41.91], [-4.7, -2.9, 39.82], [-6.94, -4.64, 39.82], [-0.77, -2.97, 37.72], [-5.59, -1.27, 37.74], [-4.78, -3.1, 35.54], [-7.01, -4.69, 35.63], [-0.44, -1.51, 32.44], [-5.62, -1.64, 33.31], [-3.32, -9.95, 54.32], [-0.4, -8.06, 54.54], [-7.11, -9.82, 52.66], [-1.71, -1.26, 52.5], [-3.46, -9.8, 50.18], [-0.45, -8.06, 50.25], [-7.28, -9.72, 48.19], [-1.77, -1.23, 48.19], [-3.41, -9.72, 46.1], [-0.48, -8.05, 46.1], [-7.28, -9.72, 44.01], [-1.77, -1.23, 44.0], [-3.41, -9.72, 41.91], [-0.48, -8.05, 41.91], [-7.28, -9.72, 39.82], [-1.77, -1.23, 39.82], [-3.35, -9.81, 37.7], [-0.44, -8.06, 37.75], [-7.23, -9.86, 35.81], [-1.81, -1.13, 35.58], [-2.87, -9.41, 33.83], [-0.44, -8.14, 33.77]], "largest_force_eV_per_A": 0.075}, "notes_on_the_results": {"warnings": ["In r²SCAN's narrower gaps the two crystals' bands overlap, so charge that passes between them may make the offsets too small.", "The joined cell has rearranged, moving an atom of Ge in GeTe by 1.8 Å, and another search could end elsewhere.", "The comparison with measurements had no search of the whole zone, and took every spin–orbit shift from r²SCAN, so it doesn't test how the edges of GeTe are found here."]}, "run_times": ["structure search with the learned potential PET-MAD and D3 (226 atoms): 505 s on 16 vCPUs (Intel Xeon).", "r²SCAN+rVV10 potentials and edges of a bulk crystal in our DFT code, 2 runs (2 to 16 atoms): 6 to 11 s each on 16 vCPUs (AMD EPYC).", "HSE06 band edges of a bulk crystal in our DFT code, 2 runs (2 to 16 atoms): 11 to 13 s each on 16 vCPUs (AMD EPYC).", "r²SCAN+rVV10 relaxation of a slab in our DFT code, 3 runs (66 to 226 atoms): 56 to 717 s each on 16 vCPUs (AMD EPYC).", "r²SCAN+rVV10 single point of a slab in our DFT code, 3 runs (66 to 226 atoms): 56 to 391 s each on 16 vCPUs (AMD EPYC, Intel Xeon).", "HSE06 band edges of Ta₃N₅, at listed points and over the zone, in our DFT code (16 atoms): 20 s on 16 vCPUs (AMD EPYC).", "HSE06 band edges of GeTe, at listed points and over the zone, in our DFT code (2 atoms): 11 s on 16 vCPUs (AMD EPYC).", "HSE06 band edges of GeTe over the zone, without and with spin–orbit coupling, each started from r²SCAN, in our DFT code (2 atoms): 110 s on 16 vCPUs (Intel Xeon)."]}